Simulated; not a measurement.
{"film": "amorphous InGaZnO₄ of low density (4.75 g/cm³)", "defect": "an added O₂ molecule", "series": "O₂ molecules in amorphous InGaZnO₄ of low density (4.75 g/cm³), from site to site", "method": "Plane-wave PAW DFT in our DFT code, at the one k-point (¼, ¼, ¼) and at the film's own fixed lattice. r²SCAN found the structures, with the middle of a smooth cutoff at 330 eV in the searches and then at 540 eV. HSE06, DD-PBE0 and HISS are single points at those structures, at 510 eV. DD-PBE0 has 1/ε∞ = 0.337 of exact exchange, by the film's calculated ε∞, and HISS is a double range-separated hybrid. An even number of electrons was relaxed without spin, and then tested for a lower magnetic state in r²SCAN, but not in the hybrids. \"HSE06, relaxed\" is no single point, but has each structure converged again in HSE06. At each charge DFT relaxed starting structures about the site. Where a first round of those gave a form of the wanted sort, with an even number of electrons, a learned potential proposed more. The lowest form of that sort was taken, which needn't be the lowest in the cell. Where hops were searched, it then settled, step by step, into any lower minimum that it reaches with its charge kept, either over less than 0.2 eV or, if that minimum is no hop away, by a way no higher than its lowest hop. The film wasn't annealed about it. The two added O stay bonded: as a molecule at 0, a superoxide at −1 and a peroxide at −2. Unlike other even forms, the molecule was relaxed with spin, as a triplet, and has to keep at least 1.4 of its spin of 2 on its own atoms. Two separate added O may lie lower, and so may the charge −4, as two oxide ions. The first starts lay within about 3.5 Å of the chosen O, and were followed wherever they relaxed to. No dispersion correction was added, which would lower a molecule's energy in the film. Its turning and rattling are treated as harmonic vibrations, which is crude in a wide void. A hop moves the defect by over 1.5 Å, or changes which anions are bonded to each other. It keeps its charge all the way, and in r²SCAN has a barrier back of at least 0.15 eV. Ways on which the charge leaves for a band weren't aimed at, and don't count. A hop may only cross the void that it's in, and leaving that can take several times as much, so the lowest doesn't show how mobile it is. It starts beside its cell's widest void, so the barriers to leaving that are probably higher than those between narrower places. Only the triplet's moves to other voids were aimed at, and at most sites only to those in which the molecule has at least 1.6 of its spin. That shuts out narrow voids, and any where it shares its spin with the film's O. A way counts if it keeps 1.4 at every minimum, though it may have less at a saddle. Splitting, or bonding to the film's O as a singlet, may be easier. A hop's barrier is r²SCAN's highest saddle over the start, with no zero-point energy or correction for images. Where it has several, those within 0.1 eV of that one were tested too, and some lower ones, as where its prefactor is large. Its rate adds the waiting time over any of them that lengthens the wait by a quarter or more in some method. An untested one may still be the slowest. A rate is along that one way, and counts no time in any minimum but the start. A hop's end may fall further. A single hop may be undone, so these aren't the activation energies of diffusion. Climbing-image nudged elastic bands (NEBs) ran towards the likeliest neighbouring minima. A saddle was sought at each hump, and any that converged was relaxed down both sides, until saddles, or NEBs with no hump, joined the two ends, or a few rounds had run. The lowest hops found are given, with each sort of end in turn. Rates are from harmonic transition-state theory with quantum modes and no thermal expansion, times Skodje and Truhlar's tunnelling factor for a parabolic barrier. A prefactor is one saddle's rate divided by exp(−barrier/kT), so it includes the zero-point energy, which the barrier leaves out. Every method's rate has r²SCAN's prefactor, in which any other mode within 15 cm⁻¹ of zero counts as 15. The modes are the whole cell's, at the lower cutoff. Structures and charges are r²SCAN's. A way that was still unjoined after a few rounds of NEBs was dropped, unless those put it under every joined hop, in which case more were run. In, Ga and Zn count as bonded to O, F or N within 2.65, 2.35 and 2.5 Å, and to Cl within 0.35 more. Two anions are bonded within 2.1 Å, or 2.3 with Cl. A metal's count of O leaves out an added O₂. Its bond to O is broken or made if it passes that length by 0.15 Å on both sides.", "film's_making": "The film is modelled by 8 cubic, periodic and stoichiometric cells of 168 atoms, with no surface and no hydrogen of their own. A learned potential cooled each from a melt, at 10 K/ps from 1,900 to 700 K, in a swollen box that it then released, which left it less dense, with wider voids. r²SCAN relaxed the cells to zero pressure, though a cube keeps a shear stress of about 1 GPa, and aged them: it put a vacancy (neutral, and +2) or a proton at each O, or a hydride beside each metal atom, relaxed, undid that and relaxed again, and kept any form that was over 0.04 eV lower with no O–O or metal–metal bond. A wider search can still find lower ones. A sputtered or ALD film isn't made so, and its structure may differ.", "known_errors": "At 14 sites of seven such defects in two compositions, r²SCAN's search was repeated with about twice the starts and paths. Two, of F and Cl in an O's place, found lower starts and hadn't ended. Of the others' 14 lowest barriers, eight stayed within 0.05 eV, and six fell, by 3 to 23%, so a lower hop is often missed. Converged again in cells four times as large, in r²SCAN at the lower cutoff, 13 barriers moved by 0.06 eV (root mean square; 4% of their mean), and one of them by about 20%. Another, which moves 26 atoms, didn't converge there. At the same structures, 94 r²SCAN barriers, none of them O₂'s, differed in VASP by 0.05 eV (root mean square; 4% of their mean), and the oxide ion's by 9%. Against the RPA at the same structures, 131 barriers of F, Cl, N₂ and the oxide ion differed by 8% in r²SCAN, 4% in HSE06, 5% in DD-PBE0 and 14% in HISS (root mean squares, over their mean of 1.3 eV). These defects' prefactors weren't tested, and nor was the harmonic approximation.", "lab_check": "We know of no measured barrier or rate that is surely this defect's, so these values are unchecked.", "cell": {"atoms": "In24 Ga24 Zn24 O96", "side_Å": 13.71, "film's_density_g/cm³": 4.75}, "site": "cell 4, site 77, an O that was chosen beside its cell's widest void", "charges": [{"charge": "0", "start": {"it_is": "a triplet O₂ molecule", "bonds": ["O–O at 1.205 Å"], "its_anions": [{"atom": "O", "its_metals_(and_how_many_O_each_has)": "none", "Bader_charge_e": -0.08, "spin": 0.93}, {"atom": "O", "its_metals_(and_how_many_O_each_has)": "none", "Bader_charge_e": 0.04, "spin": 1.02}]}, "other_charges'_lowest_forms,_with_electrons_at_the_conduction_edge": {"−1": {"away_Å": 2.2, "over_this_start,_with_that_move_but_no_barrier_eV": {"r²SCAN": -0.62, "HSE06": -0.88, "DD-PBE0": -1.54, "HISS": -1.35, "HSE06, relaxed": -0.92}}, "−2": {"away_Å": 1.2, "over_this_start,_with_that_move_but_no_barrier_eV": {"r²SCAN": -0.68, "HSE06": -1.05, "DD-PBE0": -2.2, "HISS": -1.73, "HSE06, relaxed": -1.11}}}, "search": "60 relaxations at neighbouring places, 7 NEBs and 5 saddles, some of which may be the same", "hops": "None with a converged saddle, and its charge and spin kept all the way, was found within about 3.5 eV, which doesn't show that there is none.", "notes": ["It also shifts to and from a neighbouring place, over less than 0.2 eV and with too low a barrier back to count as a hop.", "In r²SCAN, HSE06, DD-PBE0, HISS and relaxed HSE06, another charge's lowest form lies under this one, so it may sooner change its charge in a film that has free electrons. Doing so in place may take more."]}], "note_on_the_runs": "A run of rough relaxations has up to four, with the time of all and the steps of the longest.", "run_times": ["rough r²SCAN relaxations of a search, in our DFT code, 15 runs (170 atoms): 1,284 to 5,261 s each on 8 vCPUs (AMD EPYC, Intel Xeon).", "rough r²SCAN bands, with their saddles and descents, in our DFT code, 7 runs (170 atoms): 489 to 5,571 s each on 8 vCPUs (AMD EPYC, Intel Xeon)."]}